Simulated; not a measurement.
{"reaction": "WOCl4 + H → WOCl3 + HCl", "what": "Abstraction in the gas: H takes Cl from W.", "about": "One reaction of two uncharged molecules in the gas. The first is a precursor for atomic layer or chemical vapour deposition, a fragment of one or the product of its earlier exchanges, and the other a co-reactant, etchant, by-product or radical that it may meet. Such reactions run where doses overlap, and are only analogues of those on a surface. The reaction was listed by rule, so the same pair may react faster in another way, and its molecules may never have been made. Each is taken as a monomer, though some, such as BH3 and many of Al's, dimerise. Formulas show which atoms are joined, and no multiple bonds.", "method": {"program": "PySCF 2.15.1, in Gaussian basis sets with density fitting. Elements beyond Kr have scalar-relativistic core potentials, and lighter ones no relativity.", "search": "The learned potential OrbMol-v2 searched each molecule's shapes, conformers and spins. It sought the path from random guesses with the bonds half made, and by drawing the free molecules together, and followed each saddle down on both sides. Isomers of one complex are taken to interconvert freely.", "structures": "The lowest few forms of each molecule and the lowest path's saddles were relaxed in ωB97X-D3(BJ), in def2-TZVP with def2-SVP on C and H. So were that path's intermediates, and the reactants' complex and the deepest one where the potential binds them by over 34 kJ/mol, in one whole spin. That functional also gave the harmonic vibrations (by finite differences), the dipoles, the Mayer bond orders and the Hirshfeld charges, whose free atoms are spherical, spin-restricted Hartree–Fock ones.", "energies": "Single points on those structures in def2-TZVPD, with no counterpoise correction. ωB97M-V is the main method, and each molecule has the spin that is lowest in it. Open shells are unrestricted, and so is a singlet saddle, pair's complex or molecule with a partly filled d shell, where ωB97X-D3(BJ) finds that lower. Those states were tested for stability only in that functional, from which the others start. The d⁰ molecules of Cr, Ru and Os were tested too, unless a doubt says otherwise, but are taken as open shells only where all four functionals prefer that by 8 kJ/mol or more, since exact exchange favours it. Other singlet molecules are restricted and untested. r²SCAN has no exact exchange, and usually puts barriers too low. Spin–orbit coupling is left out, but for the levels of free O, OH and halogen atoms, which are from separate first-order PBE0 runs in our DFT code.", "CCSD(T)": "On restricted Hartree–Fock orbitals with a frozen core, in def2-TZVPP, plus MP2's change on going to def2-QZVPP. It isn't extrapolated to a complete basis. Transition metals' outer s and p shells, and the d shells of Ga to Br and In to I, are correlated in these valence bases with no counterpoise correction, which overbinds their saddles and complexes (by up to 26 kJ/mol, or 39%, in a few tests in MP2).", "thermal_terms": "Ideal gases at 1 bar, of rigid rotors with unscaled harmonic vibrations, each in one conformer. The entropy of modes under about 100 cm⁻¹ is damped by Grimme's formula. All the methods share these terms.", "rates": "Transition-state theory from the free reactants over each saddle, with Eckart's tunnelling. That is in series with their meeting, as hard spheres 5 Å across, and with the products' parting, by detailed balance with such a meeting (or for a single product, with its falling apart at kT/h). They're forward rates, in the limit of high pressure, with any complex in a steady state. An error of 10 kJ/mol changes one eightfold at 300 °C. The shared entropies' error can be tenfold too, and isn't in the spread."}, "known_errors": ["Against measurements on small molecules, ωB97M-V missed three of our five marks. Its reaction enthalpies are off by 7 kJ/mol on average (8%) in 27 cases with no transition metal, which passed, and by 20 (24%) in 14 with one, which missed. Its 16 rates of abstraction are off threefold on average, which passed. Its 12 other rates are off twentyfold, and their changes between like cases by 106%, which missed. The worst are its only two of transition metals: Ti(NMe2)4 with NH3 is ten million times too slow, for no known reason, and Fe(CO)4 with H2, which changes spin, 20,000 times too fast. Its 20 activation energies are off by 7 kJ/mol (42%), which missed. In that order CCSD(T), which lacks that Ti case, is off by 6%, 16%, elevenfold, eightfold and 21%. Four more cases have no calculated rate. Nearly all the rates are of silanes and germanes, and none is of Mo, W, Ru, Rh or Ir, nor of an exchange between centres, a silylation, an addition to an oxo or a transfer of O.", "In 47 random cases with a rate, most of them small, a separate search from other random starts gave one over ten times higher in 1 (2%), by 300,000 times, and over ten times lower in 2.", "DFT refines only the potential's lowest saddle for a stage, unless that fails. "], "molecules": {"WOCl4": {"spin": "singlet", "reacting_bonds": ["W–Cl 2.28 Å, order 1.10"], "charges_e": ["W +0.69"], "dipole_D": 0.46, "symmetry_number": 4}, "H": {"spin": "doublet", "dipole_D": 0.0, "symmetry_number": 1}, "WOCl3": {"spin": "doublet", "charges_e": ["W +0.63"], "dipole_D": 1.29, "symmetry_number": 1}, "HCl": {"spin": "singlet", "reacting_bonds": ["H–Cl 1.28 Å, order 0.99"], "dipole_D": 1.26, "symmetry_number": 1}}, "reaction_enthalpy_at_298_K_kJ_mol": {"ωB97M-V": -161.1, "PW6B95-D3(BJ)": -142.5, "PBE0-D3(BJ)": -136.6, "r²SCAN-D4": -119.7, "CCSD(T)": -146.9, "range": "41.4 kJ/mol, 29% of their mean size", "signs": "agree"}, "of_which_zero_point_kJ_mol": 12.2, "reaction_entropy_at_298_K_J_mol_K": 68.9, "ωB97M-V_reaction_free_energy_at_1_bar_kJ_mol": {"100 °C": -186.6, "200 °C": -192.8, "300 °C": -198.6, "400 °C": -204.1}, "paths": [{"whole_spin": "doublet", "tries": 264, "path": "The lowest found. A lower one may exist.", "stages": [{"saddle_between": "the reactants' complex and the products' complex, by descents in DFT", "imaginary_mode_cm-1": "687i", "enthalpy_over_the_free_reactants_at_298_K_kJ_mol": {"ωB97M-V": 10.5, "PW6B95-D3(BJ)": -2.2, "PBE0-D3(BJ)": -4.6, "r²SCAN-D4": -15.7, "CCSD(T)": 9.5, "range": "26.2 kJ/mol, 308% of their mean size", "signs": "differ"}, "of_which_zero_point_kJ_mol": 2.7, "entropy_at_298_K_J_mol_K": -81.4, "parting": ["W–Cl 2.28 Å, order 1.07"], "forming": ["H–Cl 2.28 Å, order 0.07"], "charge_on_the_first_reactants_atoms_e": -0.03, "spin_on_them": 0.28, "structure_Å": "W 0.00 0.00 0.00; Cl 2.28 -0.10 0.15; Cl -1.93 0.14 -1.22; Cl 0.29 2.22 -0.44; Cl 0.06 -2.20 -0.63; O -0.50 -0.03 1.58; H 2.55 2.15 -0.15"}]}], "rates": {"°C": [100, 200, 300, 400], "log10_rate_constant_cm3_per_molecule_and_s": {"ωB97M-V": [-12.0, -11.6, -11.2, -11.0], "PW6B95-D3(BJ)": [-10.4, -10.3, -10.2, -10.1], "PBE0-D3(BJ)": [-10.0, -10.0, -9.9, -9.9], "r²SCAN-D4": [-8.9, -9.0, -9.1, -9.1], "CCSD(T)": [-11.9, -11.4, -11.1, -10.9], "range": [3.1, 2.6, 2.1, 1.9]}, "ωB97M-V_log10_chance_per_collision": [-3.3, -2.9, -2.7, -2.5], "ωB97M-V_limited_at_300_°C_by": "a saddle", "ωB97M-V_tunnelling_factor_at_the_highest_saddle": [1.3, 1.2, 1.1, 1.1]}, "doubts": ["An open 5d shell has strong spin–orbit coupling, which is left out, and can move these energies by tens of kJ/mol."], "run_times": ["search over shapes, conformers and spins, with the learned potential OrbMol-v2, 3 runs (2 to 6 atoms): 10 to 20 s each on 4 vCPUs (AMD EPYC).", "ωB97X-D3(BJ) relaxations and vibrations, and single points in four functionals, in PySCF (6 atoms): 356 s on 8 vCPUs (AMD EPYC).", "ωB97X-D3(BJ) relaxations and vibrations, and single points in four functionals, in PySCF, 2 runs (1 to 2 atoms): 3 to 8 s each on 4 vCPUs (AMD EPYC).", "ωB97X-D3(BJ) relaxations and vibrations, and single points in four functionals, in PySCF (5 atoms): 663 s on 16 vCPUs (AMD EPYC).", "search for a reaction's path, with the learned potential OrbMol-v2, 2 runs (7 atoms): 179 to 323 s each on 16 vCPUs (AMD EPYC).", "ωB97X-D3(BJ) saddle search and vibrations, and single points in four functionals, in PySCF (7 atoms): 1,613 s on 8 vCPUs (AMD EPYC).", "CCSD(T) in a triple-zeta basis, and MP2 in that and a quadruple-zeta one, in PySCF, 2 runs (5 to 7 atoms): 819 to 4,161 s each on 16 vCPUs (AMD EPYC, Intel Xeon).", "CCSD(T) in a triple-zeta basis, and MP2 in that and a quadruple-zeta one, in PySCF (6 atoms): 892 s on 8 vCPUs (AMD EPYC).", "CCSD(T) in a triple-zeta basis, and MP2 in that and a quadruple-zeta one, in PySCF, 2 runs (1 to 2 atoms): 2 to 4 s each on 4 vCPUs (AMD EPYC)."]}